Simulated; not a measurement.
{"property": "ideal tensile strength", "host": "HfO2", "host_structure": "polar orthorhombic", "load": "tension along [0 1 0]", "series": ["Ideal strengths of polar orthorhombic HfO2", "The ideal strength of polar orthorhombic crystals in tension along [0 1 0]"], "definition": "The crystal is stretched along [0 1 0], which is z, with its atoms and the other five stresses relaxed. The x axis is along [1 0 0]. The ideal strength is the first peak of the true stress against the engineering strain, along a path that keeps the cell's periodicity and the symmetry that the load leaves. It is an upper bound for a crystal with no defects, and real ones usually fail far below it.", "method": "r²SCAN, PBEsol and RPBE each relaxed the crystal and followed its own path, in VASP 6.6.1 (a patched build), in a cell of 12 atoms with 128 k-points and Gaussian smearing of 0.07 eV. All values are from plane waves to 600 eV and the PAW datasets Hf_sv_GW and O_GW_new. Stresses were corrected for the basis's Pulay stress. An optimiser of ours relaxed whatever the load's symmetry leaves free, until what was left should change the stress by about 1% or 0.02 GPa, though a point, even the peak, can be some 6% high where the crystal is about to give way. The highest point was then nudged, within that symmetry, and relaxed again more tightly. A fall of under 2% or 0.03 GPa isn't counted as a peak. The peak is the highest calculated point, so its strain can be off by half a step, and its stress can be about 2% low. HSE06 is a single point at r²SCAN's peak, on 27 k-points. Its stress is the slope of its energy along that path, with r²SCAN's change to the finer mesh added, so it only estimates its own peak. The runs had no spin. r²SCAN's path was tested near its highest stress, and further back if it was unstable there. The test took the phonons by finite displacements (Phonopy), at the 2 wavevectors of a supercell of 24 atoms with 27 k-points, and long waves in every direction from the elastic constants under that stress. It misses instabilities at other wavevectors, and any that has healed by that strain. Wavevectors are in the conventional cell's reciprocal vectors. Gaps are those on the k-mesh. There is no spin–orbit coupling, zero-point motion or temperature.", "known_errors": "On the cases calculated so far, the main method missed its check against published measurements, most of them taken from abstracts or at second hand: the limit in tension should be at least the strength of the best whiskers, nanowires and sheets, and was 2.4 times that at the median of 31 axes. But it was over 10% below in 5, mostly fcc metals along [1 1 0], whose measurements are themselves doubtful. Over all, the order was right in 84% of the pairs whose measurements differ by over 30%. In a sample of cases, a finer k-mesh with less smearing moved most peaks by under 1%, but several metals' by up to 7%. Where a curve pauses, the mesh can also decide whether that pause counts as the first peak, and so change the value severalfold. Single points in a second code, our DFT code, on the same structures gave most peak stresses within 2%, and all over 1 GPa within 6%. Where PBEsol's peak was estimated in the same way as HSE06's, as a test, it missed that functional's own by 1% at the median, but by over 10% in a few cases.", "peak_stress_GPa": {"r2SCAN": 42.8, "PBEsol": 40.9, "RPBE": 34.2, "HSE06": 42.3}, "agreement": "The methods span 8.6 GPa, or 21% of their mean size.", "strain_at_the_peak_percent": {"r2SCAN": 15.0, "PBEsol": 15.0, "RPBE": 12.5}, "how_the_path_ends": {"r2SCAN, PBEsol and RPBE": "The stress passes through a smooth peak."}, "earlier_instability": "In r²SCAN no tested phonon or long wave is clearly unstable at a strain of 15.0%, where the stress is 100% of its highest.", "peak_stress_over_modulus_under_this_load_r2SCAN": 0.124, "unstrained_crystal": {"space_group": "Pca2_1 (29)", "conventional_cell_to_which_the_indices_refer": {"r2SCAN": {"a_ang": 5.237, "b_ang": 5.026, "c_ang": 5.052}, "PBEsol": {"a_ang": 5.225, "b_ang": 5.017, "c_ang": 5.039}, "RPBE": {"a_ang": 5.339, "b_ang": 5.099, "c_ang": 5.135}}, "modulus_under_this_load_from_the_elastic_constants_r2SCAN_GPa": 345, "the_same_from_a_parabola_through_the_path's_first_three_points_r2SCAN_GPa": 343, "structure_r2SCAN": {"cell_ang": [[5.237, 0.0, 0.0], [0.0, 0.0, 5.026], [0.0, -5.052, 0.0]], "atoms_ang": ["Hf 0.172 -1.256 1.344", "Hf 5.065 -3.782 3.682", "Hf 2.791 -1.256 3.682", "Hf 2.446 -3.782 1.344", "O 1.924 -0.554 0.356", "O 3.313 -3.080 4.669", "O 4.542 -0.554 4.669", "O 0.695 -3.080 0.356", "O 1.223 0.007 2.711", "O 4.014 -2.519 2.315", "O 3.842 0.007 2.315", "O 1.395 -2.519 2.711"]}}, "path_r2SCAN": {"columns": ["strain_percent", "stress_GPa", "energy_meV_per_atom", "volume_change_percent", "strain_along_x_percent", "strain_along_y_percent", "the_Hf–O_bond_that_stretches_most_ang", "gap_eV"], "rows": ["0.0 | 0.0 | 0.0 | 0.0 | 0.0 | 0.0 | 2.033 | 4.94", "1.0 | 3.47 | 1.2 | 0.4 | -0.3 | -0.2 | 2.041 | 4.92", "2.5 | 8.82 | 7.5 | 1.1 | -0.8 | -0.6 | 2.054 | 4.85", "5.0 | 17.8 | 30.0 | 2.3 | -1.5 | -1.2 | 2.08 | 4.73", "7.5 | 26.5 | 67.0 | 3.4 | -2.1 | -1.7 | 2.112 | 4.54", "10.0 | 34.3 | 117.2 | 4.4 | -2.8 | -2.3 | 2.155 | 4.21", "12.5 | 40.6 | 178.2 | 5.4 | -3.6 | -2.9 | 2.216 | 3.97", "15.0 | 42.8 | 245.5 | 6.5 | -4.5 | -3.0 | 2.329 | 3.91", "16.2 | 42.4 | 279.5 | 7.3 | -4.8 | -3.1 | 2.395 | 3.89", "17.5 | 40.6 | 312.5 | 8.3 | -5.0 | -3.0 | 2.474 | 3.91"]}, "tests_of_stability_r2SCAN": {"columns": ["strain_percent", "lowest_phonon", "stiffness_of_the_softest_long_wave_GPa"], "rows": ["15.0 | 0.65 THz at Γ | 4.4"]}, "path_PBEsol_strain_percent_and_stress_GPa": "0.0 0.0; 1.0 3.28; 2.5 8.26; 5.0 16.8; 7.5 25.0; 10.0 32.4; 12.5 38.3; 15.0 40.9; 17.5 40.1; 20.0 28.7", "path_RPBE_strain_percent_and_stress_GPa": "0.0 0.01; 1.0 3.16; 2.5 7.96; 5.0 15.9; 7.5 23.6; 10.0 30.4; 11.2 32.8; 12.5 34.2; 13.1 34.0; 13.8 33.1; 15.0 29.6", "at_the_highest_stress_r2SCAN": {"space_group": "Pca2_1 (29)", "stresses_xx_yy_zz_yz_xz_xy_GPa_tension_positive": [-0.02, -0.01, 42.8, 0.0, 0.0, 0.0], "bonds_in_the_cell_with_their_lengths_unstrained_and_here_ang": ["4 Hf–O: 2.03 to 2.33", "4 O–O: 2.52 to 2.67", "4 Hf–O: 2.12 to 2.19", "4 Hf–O: 2.14 to 2.21", "4 Hf–O: 2.24 to 2.23", "4 Hf–O: 2.23 to 2.22", "4 Hf–O: 2.13 to 2.11", "4 Hf–O: 2.14 to 2.11", "4 O–O: 2.53 to 2.45"], "structure": {"cell_ang": [[5.004, 0.0, 0.0], [0.0, 0.0, 5.779], [0.0, -4.898, 0.0]], "atoms_ang": ["Hf 0.175 -1.211 1.561", "Hf 4.828 -3.660 4.218", "Hf 2.677 -1.211 4.218", "Hf 2.326 -3.660 1.561", "O 1.906 -0.562 0.539", "O 3.097 -3.011 5.240", "O 4.408 -0.562 5.240", "O 0.596 -3.011 0.539", "O 1.233 0.024 3.058", "O 3.771 -2.425 2.721", "O 3.735 0.024 2.721", "O 1.269 -2.425 3.058"]}}, "gaps_there_on_HSE06's_mesh_eV": {"HSE06": 4.89, "r2SCAN": 3.91}, "run_times": ["r²SCAN relaxation of the crystal, in VASP (12 atoms): 369 s on 32 vCPUs (Intel Xeon).", "r²SCAN relaxations along the path, in VASP (12 atoms): 1,224 s on 32 vCPUs (Intel Xeon).", "HSE06 single point at the peak, in VASP (12 atoms): 573 s on 32 vCPUs (AMD EPYC).", "r²SCAN single point at the peak, in VASP (12 atoms): 27 s on 32 vCPUs (AMD EPYC).", "r²SCAN phonons and stiffness of the unstrained crystal, in VASP (24 atoms): 2,700 s on 32 vCPUs (AMD EPYC).", "r²SCAN phonons and stiffness of the strained crystal, in VASP (24 atoms): 2,436 s on 32 vCPUs (AMD EPYC).", "PBEsol relaxation of the crystal, in VASP (12 atoms): 151 s on 32 vCPUs (AMD EPYC).", "PBEsol relaxations along the path, in VASP (12 atoms): 927 s on 32 vCPUs (Intel Xeon).", "RPBE relaxation of the crystal, in VASP (12 atoms): 165 s on 32 vCPUs (Intel Xeon).", "RPBE relaxations along the path, in VASP (12 atoms): 769 s on 32 vCPUs (Intel Xeon)."]}